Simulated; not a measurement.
{"property": "how strain changes a point defect's energies", "host": "β-Si3N4", "formula": "Si3N4", "defect": "an interstitial Fe", "symbol": "Fe_i", "method": "Plane-wave PAW DFT, in a supercell of 168 sites with one k-point away from Γ, Gaussian smearing of 0.01 eV and no symmetry, at 0 K and without vibrations, dispersion or spin–orbit coupling. Each charge starts from its own lowest site, structure and spin, which a search of many sites, rebonded shapes and random moves had found in r²SCAN and HSE06, without strain. HSE06 relaxed the atoms to 0.005 eV/Å without strain, and to 0.01 at each strain of the series. DD-r²SCAN and r²SCAN each moved the atoms again, without strain. Each method has its own lattice and elastic constants, and its cutoff's middle is 510 eV in HSE06, 570 eV in DD-r²SCAN and 570 eV in r²SCAN. DD-r²SCAN is a dielectric-dependent global hybrid on r²SCAN, whose 24.8% of exact exchange is the inverse of r²SCAN's optical permittivity. Each relaxed cell was searched for lower electronic states, with an open shell's net spin held. A strained one starts from the unstrained structure and magnetic order, so another form may come lower under strain. Dipoles come from the stress less the perfect supercell's, averaged over the defect's own symmetry. Charged formation energies have Kumagai and Oba's correction, with r²SCAN's static permittivity and its slope in the strain. Their dipoles take the band edge's own slope, in place of the program's estimated offset.", "known_error": "Against measurements, and as a share of their mean size, HSE06 missed the volumes of 12 dopants in Si, Ge, GaAs and diamond by 20% on average, the pressure shifts of 16 levels in Si, Ge, GaAs and InP by 19%, and the traceless dipoles of 6 defects in Si and diamond by 26%, with every clear sign right. Most of those levels' shifts are largely the band's own. No other host was checked, and so no oxide or nitride.", "definitions": "Strain and stress are positive in tension. The conventional cell's a lies along x and its b in the plane of x and y, and tensors are listed as xx, yy, zz, yz, xz and xy. The elastic dipole is minus the formation energy's slope in the strain, with the atoms' chemical potentials fixed. The relaxation volume is that energy's slope in the pressure, where 1 Å³ is 6.24 meV/GPa. It's the crystal's change of volume at a fixed number of sites. An atom's listed neighbours are only its nearest, and may leave out bonds that are over about a tenth longer. A charged defect's values depend on where its electrons go, and have the Fermi level tied to the valence band's top unless they name the conduction band. Where a strain splits either edge, dipoles and slopes take its mean, while the series takes the highest valence state and the lowest conduction one. Under biaxial strain the crystal is a film on the named plane with a free face, and under uniaxial stress a bar along the named direction with free sides, both by linear elasticity. Slopes are for the printed orientation under each equivalent plane or direction. The series takes at each sign the one that lowers the energy most, as if the defect could turn. Each charge is oriented and turned by itself, so the difference of two charges' printed slopes needn't be a level's. The values hold only for the printed form and its copies under the host's symmetry. Any form on an unlike site or along an unlike bond wasn't strained, though it can lie close in energy and have slopes of the other sign.", "notes": ["By the search it can also take the charge -3, -2 and -1, at which it wasn't strained.", "All the methods share a supercell and k-point that needn't have the host's symmetry. Where an unpaired electron has nearly equal orbitals to choose from, that can pick one or turn the dipole.", "The series has no value for the charge +2 at any strain, since its run didn't finish."], "host_crystal": {"space_group": "P6_3/m", "a_b_c_Å": {"HSE06": [7.598, 7.598, 2.903], "DD-r²SCAN": [7.566, 7.566, 2.892], "r²SCAN": [7.605, 7.605, 2.906]}, "volume_per_atom_Å3": {"HSE06": 10.36, "DD-r²SCAN": 10.24, "r²SCAN": 10.4}, "bulk_modulus_GPa": {"HSE06": 257, "DD-r²SCAN": 269, "r²SCAN": 254}, "elastic_constants_in_HSE06_GPa": {"C11": 439, "C12": 199, "C13": 116, "C33": 571, "C44": 109, "C66": 120}, "band_gap_eV": {"HSE06": 5.78, "DD-r²SCAN": 7.01, "r²SCAN": 4.99}, "gap_under_pressure_meV_per_GPa": {"HSE06": 13.8, "DD-r²SCAN": 14.1, "r²SCAN": 14.4}, "dipole_to_add_per_unit_charge_for_the_conduction_band_in_HSE06_eV": [-4.3, -4.3, 21.1, 0.0, 0.0, 0.0]}, "states": [{"charge": 2, "net_spin_μB": 4, "structure_in_HSE06": {"point_group_within_0.04_Å": "-1", "in_words": "One Fe lies between the sites, with 6 N at 2.38 Å and 6 Si at 2.83 to 2.84 Å. The largest moments, in μB, are 3.65 on Fe.", "nearest_atoms_Å": ["Fe 0.00 0.00 0.00", "N -2.26 0.20 0.71", "N -0.96 2.05 -0.72", "N 1.30 1.86 0.72", "N -1.30 -1.86 -0.72", "N 2.26 -0.20 -0.71", "N 0.96 -2.05 0.72", "Si -0.24 2.72 0.75", "Si 0.24 -2.72 -0.75", "Si -2.24 -1.56 0.75", "Si 2.24 1.56 -0.75", "Si 2.48 -1.16 0.75", "Si -2.48 1.16 -0.75"]}, "Bader_charges_and_volumes_in_HSE06": "Fe +1.34 e and 11.6 Å³; the perfect host's N -2.39 e and 15.7 Å³; the perfect host's Si +3.19 e and 3.2 Å³", "elastic_dipole_eV": {"HSE06": [4.9, 4.0, 1.2, 0.0, 0.0, -0.5], "DD-r²SCAN": [5.5, 4.5, 0.8, 0.0, 0.0, -0.5], "r²SCAN": [4.7, 3.7, 1.6, 0.2, 0.0, -0.5]}, "relaxation_volume_Å3": {"HSE06": 2.2, "DD-r²SCAN": 2.2, "r²SCAN": 2.2}, "relaxation_volume_with_the_Fermi_level_at_the_conduction_band_Å3": {"HSE06": 6.6, "DD-r²SCAN": 6.7, "r²SCAN": 6.8}, "slopes_of_the_formation_energy": {"meV_per_%_of_biaxial_strain": {"(0 0 1)": {"HSE06": -85, "DD-r²SCAN": -96, "r²SCAN": -78}}, "meV_per_%_of_strain_under_uniaxial_stress": {"[1 0 0]": {"HSE06": -31, "DD-r²SCAN": -34, "r²SCAN": -30}, "[1 1 0]": {"HSE06": -15, "DD-r²SCAN": -18, "r²SCAN": -12}, "[0 1 0]": {"HSE06": -28, "DD-r²SCAN": -31, "r²SCAN": -26}}}}, {"charge": 1, "net_spin_μB": 3, "structure_in_HSE06": {"point_group_within_0.04_Å": "-3", "in_words": "One Fe lies between the sites, with 6 N at 2.44 Å and 6 Si at 2.80 Å. The largest moments, in μB, are 2.85 on Fe.", "nearest_atoms_Å": ["Fe 0.00 0.00 0.00", "N -2.32 0.20 0.73", "N -0.98 2.11 -0.73", "N 1.33 1.90 0.73", "N -1.33 -1.90 -0.73", "N 2.32 -0.20 -0.73", "N 0.98 -2.11 0.73", "Si -0.23 2.69 0.74", "Si -2.44 1.15 -0.74", "Si -2.22 -1.54 0.74", "Si 2.22 1.54 -0.74", "Si 0.23 -2.69 -0.74", "Si 2.44 -1.15 0.74"]}, "Bader_charges_and_volumes_in_HSE06": "Fe +0.79 e and 13.2 Å³", "elastic_dipole_eV": {"HSE06": [2.6, 2.6, 3.5, 0.0, 0.0, 0.0], "DD-r²SCAN": [3.1, 3.1, 3.1, 0.0, 0.0, 0.0], "r²SCAN": [2.3, 2.3, 4.1, 0.0, 0.0, 0.0]}, "relaxation_volume_Å3": {"HSE06": 1.8, "DD-r²SCAN": 1.8, "r²SCAN": 1.8}, "relaxation_volume_with_the_Fermi_level_at_the_conduction_band_Å3": {"HSE06": 4.0, "DD-r²SCAN": 4.1, "r²SCAN": 4.1}, "slopes_of_the_formation_energy": {"meV_per_%_of_biaxial_strain": {"(0 0 1)": {"HSE06": -37, "DD-r²SCAN": -49, "r²SCAN": -30}}, "meV_per_%_of_strain_under_uniaxial_stress": {"[1 0 0], [1 1 0], [0 1 0]": {"HSE06": -11, "DD-r²SCAN": -14, "r²SCAN": -9}}}}, {"charge": 0, "net_spin_μB": 2, "structure_in_HSE06": {"point_group_within_0.04_Å": "-3", "in_words": "One Fe lies between the sites, with 6 N at 2.47 Å and 6 Si at 2.77 Å. The largest moments, in μB, are 2.20 on Fe.", "nearest_atoms_Å": ["Fe 0.00 0.00 0.00", "N 1.36 1.93 -0.73", "N 2.35 -0.21 0.73", "N -2.35 0.21 -0.73", "N -0.99 2.14 0.73", "N -1.36 -1.93 0.73", "N 0.99 -2.14 -0.73", "Si 2.19 1.52 0.74", "Si 0.22 -2.66 0.74", "Si -2.19 -1.52 -0.74", "Si 2.42 -1.14 -0.74", "Si -2.42 1.14 0.74", "Si -0.22 2.66 -0.74"]}, "Bader_charges_and_volumes_in_HSE06": "Fe +0.31 e and 15.9 Å³", "elastic_dipole_eV": {"HSE06": [-0.3, -0.3, 7.5, 0.0, 0.0, 0.0], "DD-r²SCAN": [0.8, 0.8, 6.4, 0.0, 0.0, 0.0], "r²SCAN": [-0.3, -0.3, 8.3, 0.0, 0.0, 0.0]}, "relaxation_volume_Å3": {"HSE06": 1.3, "DD-r²SCAN": 1.5, "r²SCAN": 1.5}, "slopes_of_the_formation_energy": {"meV_per_%_of_biaxial_strain": {"(0 0 1)": {"HSE06": 36, "DD-r²SCAN": 10, "r²SCAN": 39}}, "meV_per_%_of_strain_under_uniaxial_stress": {"[1 0 0], [1 1 0], [0 1 0]": {"HSE06": 10, "DD-r²SCAN": 3, "r²SCAN": 11}}}}], "levels": [{"transition": "(+2/+1)", "above_the_valence_band_eV": {"HSE06": 1.45, "DD-r²SCAN": 2.09, "r²SCAN": 0.65}, "growth_of_its_distance_from_the_valence_band_meV_per_GPa": {"HSE06": -2, "DD-r²SCAN": -2, "r²SCAN": -2}, "growth_of_its_distance_from_the_conduction_band_meV_per_GPa": {"HSE06": 16, "DD-r²SCAN": 17, "r²SCAN": 17}}, {"transition": "(+1/0)", "above_the_valence_band_eV": {"HSE06": 4.7, "DD-r²SCAN": 5.51, "r²SCAN": 3.63}, "growth_of_its_distance_from_the_valence_band_meV_per_GPa": {"HSE06": -3, "DD-r²SCAN": -2, "r²SCAN": -2}, "growth_of_its_distance_from_the_conduction_band_meV_per_GPa": {"HSE06": 17, "DD-r²SCAN": 16, "r²SCAN": 16}}], "agreement_of_the_methods": "Each of the defect's volumes and slopes has 3 methods. Of the 15 that aren't close to zero, they agree on every sign, and their range is a median 14% of the largest size. They agree on the order of the charges' volumes.", "series_in_HSE06": {"hydrostatic_pressure": {"volume_change_%": [-1.5, 0.0, 1.5], "pressure_GPa": [3.96, 0.0, -3.74], "band_gap_eV": [5.837, 5.784, 5.731], "charge_+2": {"change_in_formation_energy_meV": [null, 0, null], "the_same_at_the_conduction_band_meV": [null, 0, null], "mean_distance_from_Fe_to_its_6_nearest_N_Å": [null, 2.377, null]}, "charge_+1": {"change_in_formation_energy_meV": [43, 0, -41], "the_same_at_the_conduction_band_meV": [97, 0, -94], "mean_distance_from_Fe_to_its_6_nearest_N_Å": [2.424, 2.436, 2.447]}, "charge_0": {"change_in_formation_energy_meV": [33, 0, -31], "mean_distance_from_Fe_to_its_6_nearest_N_Å": [2.462, 2.474, 2.485]}, "(+2/+1)_above_the_valence_band_eV": [null, 1.453, null], "(+1/0)_above_the_valence_band_eV": [4.688, 4.698, 4.708]}, "biaxial_strain_on_(0 0 1)": {"strain_%": [-2.0, -1.0, 0.0, 1.0, 2.0], "stress_GPa": [-12.24, -6.02, 0.0, 5.8, 11.34], "volume_change_per_unit_strain": 1.59, "band_gap_eV": [5.433, 5.61, 5.784, 5.918, 5.763], "rise_of_the_valence_top_beyond_its_mean_slope_meV": [2, 1, 0, 1, 4], "charge_+2": {"change_in_formation_energy_meV": [null, null, 0, null, null], "the_same_at_the_conduction_band_meV": [null, null, 0, null, null], "mean_distance_from_Fe_to_its_6_nearest_N_Å": [null, null, 2.377, null, null]}, "charge_+1": {"change_in_formation_energy_meV": [87, 40, 0, -32, -57], "the_same_at_the_conduction_band_meV": [-264, -134, 0, 102, -78], "mean_distance_from_Fe_to_its_6_nearest_N_Å": [2.392, 2.414, 2.436, 2.457, 2.479]}, "charge_0": {"change_in_formation_energy_meV": [-78, -38, 0, 32, 54], "mean_distance_from_Fe_to_its_6_nearest_N_Å": [2.426, 2.449, 2.474, 2.5, 2.528]}, "(+2/+1)_above_the_valence_band_eV": [null, null, 1.453, null, null], "(+1/0)_above_the_valence_band_eV": [4.534, 4.621, 4.698, 4.763, 4.81]}, "uniaxial_stress_along_[1 0 0]_unless_another_is_named": {"strain_%": [-1.0, 0.0, 1.0], "stress_GPa": [-3.38, 0.0, 3.43], "volume_change_per_unit_strain": 0.46, "band_gap_eV": [5.732, 5.784, 5.831], "charge_+2": {"change_in_formation_energy_meV": [null, 0, null], "the_same_at_the_conduction_band_meV": [null, 0, null], "mean_distance_from_Fe_to_its_6_nearest_N_Å": [null, 2.377, null]}, "charge_+1": {"change_in_formation_energy_meV": [14, 0, -7], "the_same_at_the_conduction_band_meV": [-37, 0, 40], "mean_distance_from_Fe_to_its_6_nearest_N_Å": [2.43, 2.436, 2.442]}, "charge_0": {"change_in_formation_energy_meV": [-14, 0, 6], "mean_distance_from_Fe_to_its_6_nearest_N_Å": [2.467, 2.474, 2.481]}, "(+2/+1)_above_the_valence_band_eV": [null, 1.453, null], "(+1/0)_above_the_valence_band_eV": [4.67, 4.698, 4.712]}}, "run_times": ["HSE06 relaxation and search for lower states of the perfect supercell, in the DFT code (168 atoms): 25 s on one H200.", "HSE06 relaxation and search for lower states, in the DFT code, 3 runs (169 atoms): 1,536 to 9,260 s each on 8 vCPUs (Intel Xeon).", "HSE06 relaxations and searches for lower states under strain of the perfect supercell, in the DFT code, 3 runs (168 atoms): 36 to 72 s each on one H200.", "HSE06 relaxations and searches for lower states under strain of the perfect supercell, in the DFT code (168 atoms): 38 s on one H100.", "HSE06 relaxations and searches for lower states under strain, in the DFT code, 2 runs (169 atoms): 11,670 to 15,982 s each on 8 vCPUs (Intel Xeon).", "DD-r²SCAN relaxation and search for lower states of the perfect supercell, in the DFT code (168 atoms): 33 s on one H100.", "DD-r²SCAN relaxation and search for lower states, in the DFT code, 3 runs (169 atoms): 42 to 77 s each on one H100.", "r²SCAN relaxation and search for lower states of the perfect supercell, in the DFT code (168 atoms): 95 s on 8 vCPUs (AMD EPYC).", "r²SCAN relaxation and search for lower states, in the DFT code, 3 runs (169 atoms): 409 to 1,134 s each on 8 vCPUs (Intel Xeon)."]}